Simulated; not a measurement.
{"subject": "a clean grain boundary", "material": "NiAl (CsCl type)", "boundary": "Σ9 (221)[1-10] symmetric tilt boundary", "method": "Plane-wave PAW DFT in our DFT code, at 0 K, without vibrations or spin–orbit coupling. The cell is a periodic bicrystal of 56 atoms, with two equivalent boundaries about 14 Å apart. r²SCAN relaxed its atoms (to 0.01 eV/Å, from a shaken start in place of the program's test for saddles) and its third vector, with the other two held at r²SCAN's bulk lattice. The boundary's energy is the bicrystal's excess over the perfect crystal, on the same k-points in the plane. The work of separation is the energy to part one boundary into two faces in the same repeat, so it has no plastic work and no larger reconstruction. The faces are as the cut leaves them, and may keep part of the boundary. They may also be rough, or rebuild within that repeat as they relax. r²SCAN relaxed the faces on a coarser mesh, and their energy is on the bicrystal's. The values in PBEsol and RPBE are single points on r²SCAN's structures, scaled evenly to each method's own bulk volume. The bicrystal's mesh has 144 k-points, a Gaussian smearing of 0.15 eV is extrapolated to none, and the smooth cutoff's middle is 480 eV in r²SCAN, 450 eV in PBEsol and 450 eV in RPBE. The search for lower electronic states was on for these energies.", "search": "Potentials only proposed the structures. 5,180 trials, many with annealing, varied the grains' slide and the boundary's number of atoms, in repeats of up to 4 coincidence cells, at the crystal's own composition. Most ran on the learned potential NEP89, and the learned potential PET-MAD ranked the best. The first two searches, which were independent, did not end on the same energy. r²SCAN relaxed 6 candidates, and this is the lowest that ended soundly, or the simplest within 0.003 J/m² plus 0.7% of it. The cut is the weakest that the potential found in 542 trials, in the boundary's own repeat and a larger one. It tried flat and wavy cuts, and others from annealing which side each atom goes to, on a fitted count of broken bonds.", "lab_check": "Our energies of conducting compounds' boundaries have no lab check, as we found no usable measurement.", "our_tests": "These are of samples from all our crystals. Of 62 boundaries searched again, about three times as long and from other seeds, 4 fell by 3 to 5% in energy and no other by over 1%. In 30, grains 1.7 times as thick changed the energy by 1.3% on average (at most 6.5%), and the excess volume by 0.03 Å (10% of its mean). Relaxing 13 again, with no symmetry and the program's own tolerances and test for saddles, left 12 within 0.5%, while one grain of the other transformed. On six, VASP's r²SCAN was within 3% of our DFT code's in the work of separation, and in the energy within 4%, or 0.003 J/m² for a twin of 0.02.", "doubts": ["Its work of separation is an upper bound, as a larger repeat or a further search may find a weaker cut.", "Some of these results are doubtful; see the notes after them."], "geometry": {"relation": "The upper grain is the lower one turned by 180° about the boundary's normal.", "disorientation_deg": 38.9, "lower_grain's_directions": {"x": "[1-10]", "y": "[11-4]"}, "r²SCAN_lattice_constants_A": [2.864, 2.864, 2.864], "in_series": ["symmetric tilt about [1-10], at 141.1° (the tilt angle, which is 0° on (001))", "the misorientation of the (114) twin, on other planes through [1-10], at 90° (the plane's inclination to (114))"]}, "boundary_energy_J_m2": {"r²SCAN": 1.198, "PBEsol": 1.082, "RPBE": 0.981}, "r²SCAN_plain_faces": {"about": "r²SCAN relaxed the perfect crystal's slab, 14 Å thick or more and in its smallest repeat, at the flat cut on this plane that the potential found weakest. Where the grains' planes differ, it's the mean of their two slabs. The work to those faces is the work of that cleaving less the boundary's energy.", "work_of_cleaving_the_perfect_crystal_J_m2": 4.27, "work_of_separation_to_those_faces_J_m2": 3.07}, "r²SCAN_form": {"about": "A bond joins unlike atoms within 3.1 Å, so any between like atoms go uncounted. An atom is disturbed if its nearest shells, of twelve or more atoms, lie, as a root mean square, over a tenth of the shortest bond from their places in either grain. A hole's radius is the distance from its middle to the nearest nucleus. Counts are for one boundary.", "excess_volume_A3_per_A2": 0.5, "repeat_in_coincidence_cells": 1, "repeat's_area_A2": 24.6, "the_boundary's_plane_is": "no mirror or glide plane", "disturbed_atoms_per_nm2": 61.0, "net_bonds_missing_per_nm2": 24.4, "bonds_cut_in_separation_per_nm2": 36.6, "shortest_distances_A": {"bicrystal": {"Al–Al": 2.65, "Al–Ni": 2.34, "Ni–Ni": 2.4}, "bulk": {"Al–Al": 2.86, "Al–Ni": 2.48, "Ni–Ni": 2.86}}, "roomiest_hole's_radius_A": {"bicrystal": 2.11, "bulk": 1.6}}, "r²SCAN_sites": {"about": "The 12 most disturbed of the boundary's unlike sites, and then the bulk's.", "columns": ["element", "height_over_the_boundary_A", "in_each_repeat", "bonds", "shortest_bond_A", "mean_bond_A", "voronoi_volume_A3", "bader_charge_e"], "rows": [["Al", -0.24, 1, 6, 2.34, 2.44, 12.9, 1.82], ["Ni", -1.39, 1, 7, 2.37, 2.55, 11.5, -1.74], ["Ni", 1.28, 1, 7, 2.34, 2.54, 12.0, -1.97], ["Al", 0.31, 1, 6, 2.39, 2.53, 14.5, 1.74], ["Al", -0.28, 1, 6, 2.44, 2.53, 14.2, 1.74], ["Ni", 1.35, 1, 8, 2.42, 2.53, 11.9, -1.83], ["Ni", -1.56, 1, 8, 2.39, 2.55, 12.2, -2.02], ["Al", 2.74, 1, 9, 2.5, 2.59, 13.5, 1.76], ["Al", 2.28, 1, 7, 2.38, 2.5, 12.8, 1.77], ["Ni", 2.74, 1, 7, 2.4, 2.46, 11.7, -2.03], ["Ni", -2.77, 1, 7, 2.38, 2.47, 11.8, -1.97], ["Al", -2.98, 1, 9, 2.5, 2.57, 12.6, 1.82], ["Ni", "bulk", null, 8, 2.48, 2.48, 11.7, -1.94], ["Al", "bulk", null, 8, 2.48, 2.48, 11.7, 1.94]]}, "r²SCAN_other_forms": [{"repeat_in_coincidence_cells": 2, "boundary_energy_J_m2": 1.205, "excess_volume_A3_per_A2": 0.4}, {"repeat_in_coincidence_cells": 2, "boundary_energy_J_m2": 1.228, "excess_volume_A3_per_A2": 0.45}], "r²SCAN_structure": {"about": "The relaxed bicrystal, in Cartesian Å. One boundary lies at z = 13.86, and the other at about 0.", "cell": [[4.05, 0.0, 0.0], [2.025, 6.075, 0.0], [0.0, 0.0, 27.729]], "atoms": ["Al 4.05 4.29 0.31", "Ni 4.05 2.11 1.28", "Ni 2.02 0.44 1.35", "Al 2.02 5.58 2.28", "Ni 4.05 4.21 2.74", "Al 2.02 2.74 2.74", "Ni 4.05 1.59 3.66", "Al 2.02 0.18 4.01", "Ni 2.02 4.81 4.54", "Al 4.05 3.52 5.04", "Ni 2.02 2.16 5.44", "Al 4.05 0.80 5.96", "Ni 4.05 5.54 6.41", "Al 2.02 4.18 6.92", "Ni 4.05 2.83 7.41", "Al 2.02 1.49 7.84", "Ni 4.05 0.14 8.37", "Al 4.05 4.86 8.79", "Ni 2.02 3.54 9.31", "Al 4.05 2.13 9.78", "Ni 2.02 0.78 10.16", "Al 2.02 5.58 10.88", "Ni 4.05 4.11 11.10", "Al 2.02 2.81 11.65", "Ni 4.05 1.71 12.30", "Ni 2.02 0.11 12.47", "Al 4.05 3.81 13.59", "Al 2.02 5.75 13.63", "Al 2.02 1.78 14.17", "Ni 2.02 3.97 15.15", "Ni 4.05 5.63 15.21", "Al 4.05 0.49 16.15", "Ni 2.02 1.87 16.60", "Al 4.05 3.34 16.61", "Ni 2.02 4.49 17.52", "Al 4.05 5.89 17.87", "Ni 4.05 1.27 18.40", "Al 2.02 2.56 18.90", "Ni 4.05 3.91 19.30", "Al 2.02 5.27 19.82", "Ni 2.02 0.54 20.27", "Al 4.05 1.89 20.78", "Ni 2.02 3.24 21.27", "Al 4.05 4.58 21.71", "Ni 2.02 5.94 22.23", "Al 2.02 1.21 22.66", "Ni 4.05 2.53 23.17", "Al 2.02 3.95 23.65", "Ni 4.05 5.30 24.03", "Al 4.05 0.49 24.75", "Ni 2.02 1.96 24.96", "Al 4.05 3.27 25.52", "Ni 2.02 4.37 26.16", "Ni 4.05 5.97 26.34", "Al 2.02 2.27 27.45", "Al 4.05 0.33 27.49"]}, "notes_on_the_results": {"doubts": ["Few or none of the search's random starts led straight to this form, so a lower one may well exist.", "On average its cut runs about 3 Å to one side of the boundary's plane, so one face may keep most or all of the boundary."]}, "run_times": ["search for the boundary's low forms, on the learned potential NEP89 (in LAMMPS) and the learned potential PET-MAD, 5 runs: 1,231 to 1,521 s each on 16 vCPUs (AMD EPYC).", "r²SCAN relaxation of the bulk, in our DFT code (2 atoms): 13 s on 16 vCPUs (AMD EPYC).", "r²SCAN relaxation of one form of the boundary, with single points of it and of the perfect crystal, in our DFT code, 6 runs (48 to 116 atoms): 73 to 255 s each on 16 vCPUs (AMD EPYC).", "choice of the supercell (168 atoms): 1 s on 16 vCPUs (AMD EPYC).", "r²SCAN relaxation of the boundary's supercell, in our DFT code, 2 runs (168 atoms): 34 to 72 s each on 16 vCPUs (AMD EPYC).", "search for the weakest cut, on the learned potential PET-MAD, 2 runs (56 to 112 atoms): 42 to 62 s each on 16 vCPUs (AMD EPYC).", "r²SCAN relaxation and single point of the cleaved cell, in our DFT code, 3 runs (30 to 56 atoms): 198 to 522 s each on 16 vCPUs (AMD EPYC).", "r²SCAN single points of the bicrystal and the perfect crystal, in our DFT code (56 atoms): 389 s on 16 vCPUs (AMD EPYC).", "search for the weakest cut, by annealing on broken bonds and then on the learned potential PET-MAD, 2 runs (56 to 112 atoms): 114 to 186 s each on 16 vCPUs (AMD EPYC).", "r²SCAN relaxation and single point of the cleaved cell, in our DFT code (56 atoms): 37 s on one H100.", "PBEsol relaxation of the bulk, in our DFT code (2 atoms): 12 s on 16 vCPUs (AMD EPYC).", "PBEsol single points of the bicrystal and the perfect crystal, in our DFT code (56 atoms): 150 s on 16 vCPUs (AMD EPYC).", "PBEsol single point of the cleaved cell, in our DFT code (56 atoms): 22 s on one H100.", "RPBE relaxation of the bulk, in our DFT code (2 atoms): 17 s on 16 vCPUs (AMD EPYC).", "RPBE single points of the bicrystal and the perfect crystal, in our DFT code (56 atoms): 175 s on 16 vCPUs (AMD EPYC).", "RPBE single point of the cleaved cell, in our DFT code (56 atoms): 24 s on one H100.", "r²SCAN single points of the bicrystal and the perfect crystal, in our DFT code, 2 runs (108 to 116 atoms): 320 to 416 s each on 32 vCPUs (AMD EPYC).", "search for the perfect crystal's weakest flat cut, on the learned potential PET-MAD (30 atoms): 20 s on 8 vCPUs (AMD EPYC)."]}